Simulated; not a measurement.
{"series": "Wet etching by water, helped by NH₃, with 3 further water molecules: A bond at a corner of a ten-atom cage cut from silicon and capped with H, as on a (111) face", "what_changes": "the centre's groups", "about": "These values are gathered from the members' own records, and the series may have further members that aren't given here. A pair of members is compared in the methods that have both. The methods disagree on it if two put it in opposite orders, each by more than any stated margin, and it's otherwise too close to tell if one is within that margin. Signs are counted likewise. A percentage is null where the mean size is within the margin. Agreement between methods doesn't show that they're right.", "quantities": [{"quantity": "the free-energy barrier at 25 °C, in kJ/mol, as the largest rise from the separate reactants, their complex or an intermediate", "methods_and_checks": ["Each cluster is a free molecule, whose name gives the bond that breaks after a dash, or as atoms 1 and 2 of its SMILES, and one step's rate isn't a film's etch rate. The functionals' values are def2-TZVPD single points by PySCF 2.15.1, in SMD water unless another continuum is named, on B3LYP-D4's structures, which a learned potential proposed, and with B3LYP-D4's vibrations. Any CCSD(T) is Psi4 1.11's DLPNO, with MP2's correction to the basis limit and ωB97M-V's solvation. The separate reactants are the cluster alone, and the etchant with its waters, each at 1 mol/L but for water, which is pure. Every method's barrier is along the path whose top is the lowest found by ωB97M-V, though it may start from a minimum beside that path, and every method's highest free energy is on that same path, which needn't be the lowest by the other methods. These calculations missed their check against measurements. ωB97M-V's barriers are 13 kJ/mol (17%) off on average for molecules in water, and order 49 of 53 clearly different pairs rightly, but its differences are about as far off as the measured ones are large. Against films' etch rates it's 27 kJ/mol (30%) off for Si, Ge and their compounds, and 44 (54%) too low for metals' oxides. It orders only 24 of 35 clear pairs of films rightly, and wrongly makes nitride faster than silica in dilute HF, and Ge slower than Si in H₂O₂.", "Water's own path also runs in such a bath, so a barrier above water's doesn't mean that this etchant slows the step."], "members": [{"member": "Si(OH)–Si at a corner of a ten-atom cage cut from silicon and capped with H, as on a (111) face", "note": "Direct.", "ωB97M-V": 57.3, "PBE0-D3(BJ)": 58.7, "r²SCAN-D4": 50.3, "LC-ωPBE-D3(BJ)": 68.0, "ωB97M-V in C-PCM": 59.4}, {"member": "SiF–Si at a corner of a ten-atom cage cut from silicon and capped with H, as on a (111) face", "note": "Associative.", "ωB97M-V": 49.8, "PBE0-D3(BJ)": 47.7, "r²SCAN-D4": 44.0, "LC-ωPBE-D3(BJ)": 62.8, "ωB97M-V in C-PCM": 54.8}], "agreement": {"margin": 4.0, "all methods": {"on_each_member's_sign": {"agree": 2, "disagree": 0}, "on_each_pair's_order": {"agree": 1, "disagree": 0}}, "PBE0-D3(BJ) against ωB97M-V": {"on_each_member's_sign": {"agree": 2, "disagree": 0}, "on_each_pair's_order": {"agree": 1, "disagree": 0}, "mean_difference": -0.35, "mean_absolute_difference_as_percent_of_the_mean_size": 3.3, "mean_absolute_difference_in_changes_between_members_as_percent_of_their_mean_size": 46.7}, "r²SCAN-D4 against ωB97M-V": {"on_each_member's_sign": {"agree": 2, "disagree": 0}, "on_each_pair's_order": {"agree": 1, "disagree": 0}, "mean_difference": -6.4, "mean_absolute_difference_as_percent_of_the_mean_size": 12.0, "mean_absolute_difference_in_changes_between_members_as_percent_of_their_mean_size": 16.0}, "LC-ωPBE-D3(BJ) against ωB97M-V": {"on_each_member's_sign": {"agree": 2, "disagree": 0}, "on_each_pair's_order": {"agree": 1, "disagree": 0}, "mean_difference": 11.9, "mean_absolute_difference_as_percent_of_the_mean_size": 22.1, "mean_absolute_difference_in_changes_between_members_as_percent_of_their_mean_size": 30.7}, "ωB97M-V in C-PCM against ωB97M-V": {"on_each_member's_sign": {"agree": 2, "disagree": 0}, "on_each_pair's_order": {"agree": 1, "disagree": 0}, "mean_difference": 3.55, "mean_absolute_difference_as_percent_of_the_mean_size": 6.6, "mean_absolute_difference_in_changes_between_members_as_percent_of_their_mean_size": 38.7}}}, {"quantity": "the path's highest free energy above the separate reactants at 25 °C, in kJ/mol", "methods_and_checks": ["Each cluster is a free molecule, whose name gives the bond that breaks after a dash, or as atoms 1 and 2 of its SMILES, and one step's rate isn't a film's etch rate. The functionals' values are def2-TZVPD single points by PySCF 2.15.1, in SMD water unless another continuum is named, on B3LYP-D4's structures, which a learned potential proposed, and with B3LYP-D4's vibrations. Any CCSD(T) is Psi4 1.11's DLPNO, with MP2's correction to the basis limit and ωB97M-V's solvation. The separate reactants are the cluster alone, and the etchant with its waters, each at 1 mol/L but for water, which is pure. Every method's barrier is along the path whose top is the lowest found by ωB97M-V, though it may start from a minimum beside that path, and every method's highest free energy is on that same path, which needn't be the lowest by the other methods. These calculations missed their check against measurements. ωB97M-V's barriers are 13 kJ/mol (17%) off on average for molecules in water, and order 49 of 53 clearly different pairs rightly, but its differences are about as far off as the measured ones are large. Against films' etch rates it's 27 kJ/mol (30%) off for Si, Ge and their compounds, and 44 (54%) too low for metals' oxides. It orders only 24 of 35 clear pairs of films rightly, and wrongly makes nitride faster than silica in dilute HF, and Ge slower than Si in H₂O₂.", "Water's own path also runs in such a bath, so a barrier above water's doesn't mean that this etchant slows the step."], "members": [{"member": "Si(OH)–Si at a corner of a ten-atom cage cut from silicon and capped with H, as on a (111) face", "ωB97M-V": 57.3, "PBE0-D3(BJ)": 58.7, "r²SCAN-D4": 50.3, "LC-ωPBE-D3(BJ)": 68.0, "ωB97M-V in C-PCM": 59.4}, {"member": "SiF–Si at a corner of a ten-atom cage cut from silicon and capped with H, as on a (111) face", "ωB97M-V": 49.8, "PBE0-D3(BJ)": 47.7, "r²SCAN-D4": 44.0, "LC-ωPBE-D3(BJ)": 62.8, "ωB97M-V in C-PCM": 54.8}], "agreement": {"margin": 4.0, "all methods": {"on_each_member's_sign": {"agree": 2, "disagree": 0}, "on_each_pair's_order": {"agree": 1, "disagree": 0}}, "PBE0-D3(BJ) against ωB97M-V": {"on_each_member's_sign": {"agree": 2, "disagree": 0}, "on_each_pair's_order": {"agree": 1, "disagree": 0}, "mean_difference": -0.35, "mean_absolute_difference_as_percent_of_the_mean_size": 3.3, "mean_absolute_difference_in_changes_between_members_as_percent_of_their_mean_size": 46.7}, "r²SCAN-D4 against ωB97M-V": {"on_each_member's_sign": {"agree": 2, "disagree": 0}, "on_each_pair's_order": {"agree": 1, "disagree": 0}, "mean_difference": -6.4, "mean_absolute_difference_as_percent_of_the_mean_size": 12.0, "mean_absolute_difference_in_changes_between_members_as_percent_of_their_mean_size": 16.0}, "LC-ωPBE-D3(BJ) against ωB97M-V": {"on_each_member's_sign": {"agree": 2, "disagree": 0}, "on_each_pair's_order": {"agree": 1, "disagree": 0}, "mean_difference": 11.9, "mean_absolute_difference_as_percent_of_the_mean_size": 22.1, "mean_absolute_difference_in_changes_between_members_as_percent_of_their_mean_size": 30.7}, "ωB97M-V in C-PCM against ωB97M-V": {"on_each_member's_sign": {"agree": 2, "disagree": 0}, "on_each_pair's_order": {"agree": 1, "disagree": 0}, "mean_difference": 3.55, "mean_absolute_difference_as_percent_of_the_mean_size": 6.6, "mean_absolute_difference_in_changes_between_members_as_percent_of_their_mean_size": 38.7}}}]}